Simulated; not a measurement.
{"material": "amorphous Si₄₈Y₃₁La₁₃Ti₈ oxynitride with 32% N", "family": "silicate, aluminate and oxynitride glasses", "design": {"Al": 0, "Mg": 0, "Sr": 0, "La": 13, "Y": 31, "Sc": 0, "Ta": 0, "Ti": 8, "nitrogen": 32}, "nominal_atomic_percent": {"Si": 18.94, "Y": 12.23, "La": 5.13, "Ti": 3.16, "O": 41.17, "N": 19.37}, "method": "One small cell of this glass, which a learned potential quenched from the melt. r²SCAN in the DFT code relaxed the atoms without spin, in a cell whose volume the potential had set, and HSE06 was run on the result. A gap lies between a cell's highest filled and lowest empty levels at Γ, so tail and defect states count. The formation energy is from the elements' crystals and O₂ and N₂ molecules, with no correction. The quench is many orders of magnitude faster than any real melt's, and the glass has no hydrogen or pores, so a deposited film may be denser or lighter. This composition may crystallise, unmix or lose nitrogen when it is really melted.", "check_against_measurements": "None of these values has been checked against measurements.", "atoms_in_the_cell": {"La": 5, "N": 15, "O": 34, "Si": 15, "Ti": 2, "Y": 10}, "shows_crystalline_order": false, "formation_energy_ev_per_atom": -2.748, "r2scan_gap_ev": 2.646, "hse06_gap_ev": 3.737, "relaxation": {"converged": true, "steps": 10, "energy_change_ev": -0.221, "largest_force_left_ev_per_angstrom": 0.029}, "structure_from_the_learned_potential": {"cubic_cell_side_angstrom": 10.32, "positions_angstrom": {"La": [[1.258, 3.034, 7.227], [4.973, 5.947, 7.217], [2.969, 7.067, 3.628], [9.663, 5.761, 2.613], [8.992, 6.034, 7.055]], "N": [[2.755, 3.383, 5.352], [8.678, 7.07, 4.567], [4.751, 1.27, 5.442], [4.938, 3.4, 3.562], [9.792, 1.24, 9.23], [8.061, 8.487, 9.14], [7.549, 4.352, 2.474], [8.801, 2.128, 6.774], [4.657, 7.232, 1.787], [3.587, 5.95, 9.626], [0.27, 8.064, 6.337], [6.892, 7.554, 6.573], [0.083, 2.957, 4.505], [7.773, 2.078, 4.084], [2.247, 3.487, 9.41]], "O": [[7.34, 7.26, 1.372], [1.084, 7.765, 8.94], [6.051, 6.066, 4.582], [2.059, 7.052, 1.222], [0.647, 8.219, 3.555], [6.379, 8.436, 3.728], [1.391, 5.28, 3.843], [7.139, 10.224, 7.47], [2.298, 3.184, 2.623], [0.288, 4.415, 1.061], [4.002, 1.349, 2.192], [9.362, 9.744, 1.515], [1.856, 0.804, 3.932], [1.255, 0.797, 6.798], [9.577, 3.977, 8.607], [4.356, 3.752, 0.923], [1.018, 5.619, 7.461], [6.778, 1.955, 1.543], [3.214, 6.831, 6.043], [3.412, 8.734, 10.123], [3.043, 8.967, 7.497], [5.031, 3.868, 8.797], [7.377, 2.451, 9.149], [7.452, 5.838, 9.419], [1.702, 0.311, 1.454], [4.495, 0.538, 8.623], [9.616, 6.878, 0.388], [9.225, 9.783, 4.931], [5.486, 3.767, 6.061], [5.372, 8.34, 8.495], [8.181, 4.388, 5.42], [6.226, 9.646, 1.534], [3.611, 9.45, 3.426], [9.298, 2.11, 1.799]], "Si": [[1.585, 3.674, 4.127], [8.861, 2.857, 5.235], [8.891, 2.488, 8.451], [3.897, 3.006, 2.307], [7.043, 7.385, 4.867], [6.074, 8.104, 2.037], [7.931, 2.677, 2.479], [4.367, 2.917, 5.145], [4.058, 9.327, 8.729], [6.894, 8.669, 7.884], [3.577, 7.193, 0.495], [8.072, 7.153, 10.198], [9.882, 8.26, 4.792], [3.705, 4.231, 9.714], [2.779, 0.322, 2.682]], "Ti": [[6.613, 4.331, 4.173], [1.722, 7.386, 7.234]], "Y": [[1.065, 5.588, 9.77], [0.721, 8.765, 0.541], [6.61, 4.046, 0.179], [5.895, 0.621, 3.424], [0.794, 2.401, 0.489], [9.629, 10.225, 7.207], [10.063, 0.597, 3.29], [2.919, 0.051, 5.747], [5.889, 1.782, 7.476], [7.924, 0.328, 0.255]]}}, "structure_relaxed_by_dft": {"cubic_cell_side_angstrom": 10.32, "positions_angstrom": {"La": [[1.281, 3.0, 7.193], [4.969, 5.969, 7.219], [2.957, 7.018, 3.638], [9.63, 5.734, 2.584], [9.088, 6.036, 6.975]], "N": [[2.752, 3.477, 5.328], [8.7, 7.072, 4.58], [4.683, 1.269, 5.48], [4.943, 3.37, 3.581], [9.767, 1.299, 9.224], [8.075, 8.498, 9.147], [7.512, 4.322, 2.48], [8.888, 2.098, 6.753], [4.687, 7.185, 1.801], [3.612, 5.947, 9.611], [0.355, 8.076, 6.258], [6.912, 7.577, 6.584], [0.072, 2.992, 4.486], [7.75, 2.061, 4.078], [2.214, 3.498, 9.421]], "O": [[7.369, 7.314, 1.391], [1.066, 7.812, 8.936], [6.105, 6.038, 4.618], [2.08, 7.002, 1.224], [0.62, 8.246, 3.456], [6.377, 8.41, 3.745], [1.328, 5.314, 3.822], [7.118, 10.239, 7.484], [2.292, 3.239, 2.614], [0.196, 4.376, 1.009], [3.958, 1.357, 2.204], [9.348, 9.734, 1.475], [1.844, 0.809, 3.953], [1.301, 0.763, 6.804], [9.58, 4.036, 8.491], [4.341, 3.769, 0.939], [1.079, 5.657, 7.434], [6.751, 1.949, 1.537], [3.257, 6.914, 6.02], [3.45, 8.715, 10.176], [3.08, 8.958, 7.571], [4.997, 3.821, 8.814], [7.384, 2.539, 9.098], [7.41, 5.845, 9.482], [1.67, 0.282, 1.497], [4.531, 0.533, 8.717], [9.619, 6.87, 0.381], [9.262, 9.778, 4.911], [5.463, 3.747, 6.078], [5.408, 8.34, 8.544], [8.154, 4.342, 5.411], [6.196, 9.652, 1.576], [3.603, 9.45, 3.424], [9.266, 2.087, 1.791]], "Si": [[1.569, 3.715, 4.119], [8.866, 2.824, 5.219], [8.903, 2.534, 8.412], [3.892, 3.02, 2.323], [7.066, 7.384, 4.886], [6.077, 8.104, 2.054], [7.909, 2.649, 2.477], [4.332, 2.923, 5.161], [4.09, 9.316, 8.787], [6.905, 8.683, 7.902], [3.599, 7.165, 0.507], [8.075, 7.166, 10.21], [9.906, 8.266, 4.738], [3.676, 4.222, 9.72], [2.754, 0.321, 2.712]], "Ti": [[6.611, 4.308, 4.173], [1.745, 7.415, 7.252]], "Y": [[1.044, 5.579, 9.746], [0.73, 8.718, 0.58], [6.58, 4.054, 0.169], [5.847, 0.638, 3.43], [0.792, 2.397, 0.487], [9.681, 10.236, 7.223], [10.08, 0.571, 3.254], [2.908, 10.254, 5.739], [5.851, 1.764, 7.497], [7.935, 0.338, 0.232]]}}, "run_times": ["a learned potential's quench at 7 K/ps in LAMMPS, 4 melts to a run, 4 runs (398 to 403 atoms): 3,500 to 3,698 s each on 4 vCPUs (AMD EPYC).", "a learned potential's quench of 6 small cells in LAMMPS (81 atoms): 233 s on 4 vCPUs (AMD EPYC).", "r²SCAN relaxation, 6 runs (79 to 81 atoms): 55 to 120 s each on 16 vCPUs (Intel Xeon).", "r²SCAN single point, 6 runs (79 to 81 atoms): 10 to 19 s each on 16 vCPUs (Intel Xeon).", "HSE06 single point, 6 runs (79 to 81 atoms): 22 to 34 s each on 16 vCPUs (Intel Xeon)."]}